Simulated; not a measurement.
{"formula": "HfNb3(PO4)6", "space_group": "R3", "property": "effective masses", "method": {"name": "r²SCAN without spin–orbit coupling or phonons, as the bare bands' conductivity masses, averaged over each edge's carriers at 300 K", "program": "The DFT code and BoltzTraP2 26.3.1", "known_error": "We have no test on magnets or on bands as narrow as its electrons' and holes', whose masses depend strongly on the functional, and whose real carriers often hop as small polarons."}, "notes": ["A carrier's mass is the harmonic mean over directions.", "The distance to the next band is the least at one k-point, among the states within 0.1 eV of the edge.", "A density-of-states mass is that of one band with both spins which would hold as many carriers.", "The moments are held in their order, which a real crystal may have lost at 300 K. Another order, even of nearly the same energy, can halve or double a heavy mass.", "Coordinates of k are in the reciprocal axes of the conventional cell.", "The remaining notes are on the crystal's structure and ground state.", "r²SCAN can choose the wrong magnetic order, or give one to a crystal that really has none."], "caution": "Some of these results are doubtful; see the notes after them.", "values": {"electron_mass_mₑ": 4.4, "electron_masses_by_direction_mₑ": {"in the ab plane": 4.2, "along c": 5.0}, "electron_density_of_states_mass_mₑ": 5.9, "effective_density_of_conduction_states_at_300_K_per_cm3": 3.6e+20, "conduction_bottom_at": "near k = (0.29, −0.16, 0.06)", "distance_to_the_next_conduction_band_of_its_spin_eV": 0.02, "distance_to_the_conduction_bottom_of_the_other_spin_eV": 0.15, "hole_mass_mₑ": 10, "hole_masses_by_direction_mₑ": {"in the ab plane": 17, "along c": 5.7}, "hole_density_of_states_mass_mₑ": 7.6, "effective_density_of_valence_states_at_300_K_per_cm3": 5.2e+20, "valence_top_at": "near k = (0.29, −0.16, 0.06)", "distance_to_the_next_valence_band_of_its_spin_eV": "over 3", "distance_to_the_valence_top_of_the_other_spin_eV": "over 3"}, "structure": {"cell": {"a": 8.774, "c": 22.265}, "sites": [["Hf", "3a", 0, 0, -0.0001], ["Nb", "3a", 0, 0, 0.2179], ["Nb", "3a", 0, 0, 0.5012], ["Nb", "3a", 0, 0, 0.718], ["P", "9b", 0.0495, 0.3839, 0.776], ["P", "9b", 0.0546, 0.6725, 0.2767], ["O", "9b", 0.0097, 0.8231, 0.5539], ["O", "9b", 0.0253, 0.8305, 0.2674], ["O", "9b", 0.0419, 0.207, 0.0549], ["O", "9b", 0.0408, 0.207, 0.7683], ["O", "9b", 0.1555, 0.472, 0.1196], ["O", "9b", 0.161, 0.7059, 0.6165], ["O", "9b", 0.161, 0.4747, 0.8322], ["O", "9b", 0.1688, 0.7092, 0.3323]], "relaxed_in": "r²SCAN", "starting_structure": "a guess, made by putting other elements into another crystal's structure, and relaxing or resizing it with learned potentials"}, "ground_state": {"method": "r²SCAN", "program": "dft", "energy_above_hull_meV_per_atom": 0, "magnetic_order": "ferromagnetic"}, "notes_on_the_results": {"notes": ["Holes, whose edge lies at a point near k = (0.29, −0.16, 0.06): 17.4 mₑ in the ab plane and 5.67 along c, with a harmonic mean of 10.3. Their density-of-states mass, that of one band with both spins which would hold as many carriers as all their valleys do, is 7.59 mₑ. At the edge's own wavevector, the next band of its spin lies 3.60 eV lower. Among the states within 0.1 eV of the edge, that vertical distance falls to about 3.49 eV. The other spin's edge lies about 3.56 eV lower.", "HSE06 puts the conduction bottom at Γ, so the electrons' masses may differ from these.", "HSE06 puts the valence top at Γ, so the holes' masses may differ from these.", "The gap of these bands, 0.13 eV, is well under HSE06's, 0.90, but HSE06 can overstate the gaps of such compounds, so either may be the nearer.", "The real crystal may be a metal, without these band edges.", "The remaining notes are on the crystal's structure and ground state.", "Without a U, the gap in r²SCAN of a compound with moments on an open d shell can be several times too narrow."]}, "run_times": {"this_property": ["r²SCAN single point with band energies, 6 runs (34 atoms, 98 k-points, spin-polarised): from 53 s (bands at 2 k-points) to 5.5 min (bands at 320 k-points) on 16 vCPUs, summing to 20 min.", "BoltzTraP2, band interpolation and Boltzmann transport (34 atoms, 12 bands, 392 irreducible k-points): 5 s on 4 vCPUs (AMD EPYC).", "Together these used 5.3 vCPU-hours."]}}